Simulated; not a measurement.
{"film": "amorphous In–Ga–Zn oxide (In:Ga:Zn = 1:3:2)", "defect": "one Cl in place of an O", "series": "Cl atoms in place of O in amorphous In–Ga–Zn oxide (In:Ga:Zn = 1:3:2), from site to site", "method": "Plane-wave PAW DFT in our DFT code, at the one k-point (¼, ¼, ¼) and at the film's own fixed lattice. r²SCAN found the structures, with the middle of a smooth cutoff at 330 eV in the searches and then at 540 eV. HSE06, DD-PBE0 and HISS are single points at those structures, at 510 eV. DD-PBE0 has 1/ε∞ = 0.294 of exact exchange, by the film's calculated ε∞, and HISS is a double range-separated hybrid. An even number of electrons was relaxed without spin, and then tested for a lower magnetic state in r²SCAN, but not in the hybrids. \"HSE06, relaxed\" is no single point, but has each structure converged again in HSE06. At each charge DFT relaxed starting structures about the site. Where a first round of those gave a form of the wanted sort, with an even number of electrons, a learned potential proposed more. The lowest form of that sort was taken, which needn't be the lowest in the cell. Where hops were searched, it then settled, step by step, into any lower minimum that it reaches with its charge kept, either over less than 0.2 eV or, if that minimum is no hop away, by a way no higher than its lowest hop. The film wasn't annealed about it. At +1 it's the ion Cl⁻ at the chosen O's site, or within 2.5 Å of it. At −1, r²SCAN searched for a form that traps two further electrons on metals, of which one lies within 4.2 Å of that site or of the ion. Where there is none, or the level (+1/−1) lies over the conduction edge, it's a shallow donor as far as this search shows, and any such trap is at most metastable. Its starts had the ion at or beside its site, so that form and level are for an ion that has had no time to diffuse away. Parting into a neutral vacancy and a distant ion is often lower, and is estimated apart, where both were calculated. That adds the vacancy's formation energy to that of the added ion that is its cell's lowest in r²SCAN, with no interaction or barrier. Charge 0 wasn't searched, since all three traps of one electron that we tested gave it to the band in a larger cell. A hop moves the defect by over 1.5 Å, or changes which anions are bonded to each other. It keeps its charge all the way, and in r²SCAN has a barrier back of at least 0.15 eV. Ways on which the charge leaves for a band weren't aimed at, and don't count. A move of under 2.5 Å counts only if the ion both loses a metal and gains one. Changing places with an O was hardly searched. A hop may only cross the void that it's in, and leaving that can take several times as much, so the lowest doesn't show how mobile it is. Its hops were aimed at places between the film's atoms. Most leave its own site vacant, though an O may move in. Those by way of a second vacancy, which may be far lower, weren't searched. A hop's barrier is r²SCAN's highest saddle over the start, with no zero-point energy or correction for images. Where it has several, those within 0.1 eV of that one were tested too, and some lower ones, as where its prefactor is large. Its rate adds the waiting time over any of them that lengthens the wait by a quarter or more in some method. An untested one may still be the slowest. A rate is along that one way, and counts no time in any minimum but the start. A hop's end may fall further. A single hop may be undone, so these aren't the activation energies of diffusion. Climbing-image nudged elastic bands (NEBs) ran towards the likeliest neighbouring minima. A saddle was sought at each hump, and any that converged was relaxed down both sides, until saddles, or NEBs with no hump, joined the two ends, or a few rounds had run. The lowest hops found are given, with each sort of end in turn. Rates are from harmonic transition-state theory with quantum modes and no thermal expansion, times Skodje and Truhlar's tunnelling factor for a parabolic barrier. A prefactor is one saddle's rate divided by exp(−barrier/kT), so it includes the zero-point energy, which the barrier leaves out. Every method's rate has r²SCAN's prefactor, in which any other mode within 15 cm⁻¹ of zero counts as 15. The modes are the whole cell's, at the lower cutoff. Structures and charges are r²SCAN's. A way that was still unjoined after a few rounds of NEBs was dropped, unless those put it under every joined hop, in which case more were run. In, Ga and Zn count as bonded to O, F or N within 2.65, 2.35 and 2.5 Å, and to Cl within 0.35 more. Two anions are bonded within 2.1 Å, or 2.3 with Cl. A metal's count of O leaves out an added O₂. Its bond to O is broken or made if it passes that length by 0.15 Å on both sides.", "film's_making": "The film is modelled by 8 cubic, periodic and stoichiometric cells of 168 atoms, with no surface and no hydrogen of their own. A learned potential cooled each from a melt, at 10 K/ps from 1,900 to 700 K, at no pressure. r²SCAN relaxed the cells to zero pressure, though a cube keeps a shear stress of about 1 GPa, and aged them: it put a vacancy (neutral, and +2) or a proton at each O, or a hydride beside each metal atom, relaxed, undid that and relaxed again, and kept any form that was over 0.04 eV lower with no O–O or metal–metal bond. A wider search can still find lower ones. A sputtered or ALD film isn't made so, and its structure may differ.", "known_errors": "At 14 sites of seven such defects in two compositions, r²SCAN's search was repeated with about twice the starts and paths. Two, of F and Cl in an O's place, found lower starts and hadn't ended. Of the others' 14 lowest barriers, eight stayed within 0.05 eV, and six fell, by 3 to 23%, so a lower hop is often missed. Converged again in cells four times as large, in r²SCAN at the lower cutoff, 13 barriers moved by 0.06 eV (root mean square; 4% of their mean), and one of them by about 20%. Another, which moves 26 atoms, didn't converge there. At the same structures, 94 r²SCAN barriers, none of them O₂'s, differed in VASP by 0.05 eV (root mean square; 4% of their mean), and the oxide ion's by 9%. Against the RPA at the same structures, 131 barriers of F, Cl, N₂ and the oxide ion differed by 8% in r²SCAN, 4% in HSE06, 5% in DD-PBE0 and 14% in HISS (root mean squares, over their mean of 1.3 eV). These defects' prefactors weren't tested, and nor was the harmonic approximation.", "lab_check": "We know of no measured barrier or rate that is surely this defect's, so these values are unchecked.", "cell": {"atoms": "In12 Ga36 Zn24 O96", "side_Å": 12.93, "film's_density_g/cm³": 5.48}, "site": "cell 7, site 104 (Ga2Zn), an O that was chosen at random, apart from its cell's others", "charges": [{"charge": "+1", "start": {"it_is": "a chloride ion", "its_anions": [{"atom": "Cl", "its_metals_(and_how_many_O_each_has)": "Ga at 2.24 Å (4 O), Zn at 2.47 Å (3 O)", "Bader_charge_e": -0.64}]}, "search": "18 relaxations at neighbouring places, 7 NEBs and 7 saddles, some of which may be the same", "hops": [{"hop": "Cl moves to another place", "its_move_Å": 3.54, "its_metals": {"kept": "Zn", "lost": "Ga", "gained": "Ga"}, "from_its_site_at_the_start_and_the_end_Å": [0.3, 3.8], "an_O_ends_within_1_Å_of_where_it_was": false, "saddles_on_the_way": 2, "film's_change": {"furthest_move": "Cl by 3.54 Å", "move_over_0.5_Å": "1 Cl and 4 O", "bonds_broken": "1 Zn–O", "bonds_made": "1 Zn–O"}, "saddle": {"its_unstable_mode_moves_most": "Cl", "its_anions": [{"atom": "Cl", "its_metals_(and_how_many_O_each_has)": "Zn at 2.46 Å (3 O)", "Bader_charge_e": -0.71}], "atoms_within_3.5_Å_of_the_moving_Cl_xyz": "Cl 0.00 0.00 0.00; Zn -0.57 1.52 1.85; Ga 0.18 -1.44 2.36; O 1.92 -0.94 1.99; O -1.60 -0.69 -2.44; O -0.74 -0.01 2.96; O -1.07 2.85 0.53; Ga -2.97 -0.17 -1.39; O 1.02 0.47 -3.09; O -0.71 -2.86 1.55; Zn -0.27 -3.31 -0.31; Ga 2.99 -1.46 0.63; O 0.48 -2.67 -2.13", "imaginary_wavenumber_cm⁻¹": 52}, "end": {"it_is": "a chloride ion", "its_anions": [{"atom": "Cl", "its_metals_(and_how_many_O_each_has)": "Ga at 2.37 Å (4 O), Zn at 2.65 Å (4 O)", "Bader_charge_e": -0.67}]}, "end_over_the_start_eV": {"r²SCAN": 1.56, "HSE06": 1.69, "DD-PBE0": 1.72, "HISS": 1.84, "HSE06, relaxed": 1.7}, "barrier_eV": {"r²SCAN": 1.75, "HSE06": 1.86, "DD-PBE0": 1.9, "HISS": 2.05, "HSE06, relaxed": 1.87}, "barrier's_range_across_methods": {"eV": 0.3, "percent_of_their_mean": 16}, "zero-point_change_eV": -0.04, "rates": {"100 °C": {"prefactor_THz": 62.0, "log10_of_the_rate_per_second": {"r²SCAN": -9.8, "HSE06": -11.4, "DD-PBE0": -11.9, "HISS": -13.8, "HSE06, relaxed": -11.4}, "range_in_decades": 4.0}, "250 °C": {"prefactor_THz": 53.0, "log10_of_the_rate_per_second": {"r²SCAN": -3.1, "HSE06": -4.2, "DD-PBE0": -4.6, "HISS": -6.0, "HSE06, relaxed": -4.3}, "range_in_decades": 2.9}, "400 °C": {"prefactor_THz": 50.0, "log10_of_the_rate_per_second": {"r²SCAN": 0.6, "HSE06": -0.3, "DD-PBE0": -0.6, "HISS": -1.6, "HSE06, relaxed": -0.3}, "range_in_decades": 2.2}}}], "barriers_of_the_other_hops_that_were_found,_in_r²SCAN_at_the_lower_cutoff_eV": [3.43]}], "note_on_the_runs": "A run of rough relaxations has up to four, with the time of all and the steps of the longest.", "run_times": ["rough r²SCAN relaxations of a search, in our DFT code, 5 runs (168 atoms): 443 to 2,154 s each on 4 vCPUs (AMD EPYC, Intel Xeon).", "rough r²SCAN bands, with their saddles and descents, in our DFT code, 7 runs (168 atoms): 938 to 4,144 s each on 4 vCPUs (AMD EPYC, Intel Xeon).", "r²SCAN saddle search and single point, in our DFT code (168 atoms): 197 s on 8 vCPUs (AMD EPYC).", "single points in HSE06, DD-PBE0, HISS, with the search for lower states, in our DFT code, 2 runs (168 atoms): 51 to 87 s each on one H100.", "HSE06 saddle search and single point, in our DFT code (168 atoms): 35 s on one H100.", "r²SCAN relaxation and single point, in our DFT code (168 atoms): 228 s on 8 vCPUs (AMD EPYC).", "HSE06 relaxation and single point, in our DFT code (168 atoms): 30 s on one H100.", "the whole cell's rough r²SCAN force constants, by finite differences, in our DFT code, 2 runs (168 atoms): 176 to 221 s each on one H100."]}